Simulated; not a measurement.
{"formula": "FrSbO3", "space_group": "R-3", "property": "effective masses", "method": {"name": "r²SCAN+rVV10 without spin–orbit coupling or phonons, as the bare bands' conductivity masses, averaged over each edge's carriers at 300 K", "program": "Our DFT code and BoltzTraP2 26.3.1"}, "notes": ["A carrier's mass is the harmonic mean over directions.", "The distance to the next band is the least at one k-point, among the states within 0.1 eV of the edge.", "Spin–orbit coupling on its heavy atoms can change the masses markedly.", "Coordinates of k are in the reciprocal axes of the conventional cell.", "The remaining notes are on the crystal's structure and ground state.", "Nearly all the compounds of Fr from which the hull is built are copies of like elements' compounds, so a missing competing phase is likelier than usual.", "The gap in r²SCAN+rVV10 is typically 20 to 30% too narrow, by our tests."], "caution": "Some of these results are doubtful; see the notes after them.", "values": {"electron_mass_mₑ": 0.36, "electron_masses_by_direction_mₑ": {"in the ab plane": 0.34, "along c": 0.42}, "electron_density_of_states_mass_mₑ": 0.36, "effective_density_of_conduction_states_at_300_K_per_cm3": 5.4e+18, "conduction_bottom_at": "Γ", "distance_to_the_next_conduction_band_eV": 2.04, "hole_mass_mₑ": 6.2, "hole_masses_by_direction_mₑ": {"in the ab plane": 4.8, "along c": 15}, "hole_density_of_states_mass_mₑ": 19, "effective_density_of_valence_states_at_300_K_per_cm3": 2.1e+21, "valence_top_at": "near k = (0.59, −0.26, 0.9)", "distance_to_the_next_valence_band_eV": 0.0}, "structure": {"cell": {"a": 5.394, "c": 25.572}, "sites": [["Fr", "6c", 0, 0, 0.1152], ["Sb", "6c", 0, 0, 0.3334], ["O", "18f", 0.0002, 0.3996, 0.9555]], "relaxed_in": "r²SCAN+rVV10", "starting_structure": "a guess, made by putting other elements into another crystal's structure, with its cell estimated from like compounds, by learned potentials and a fit to DFT's volumes"}, "ground_state": {"method": "r²SCAN+rVV10", "program": "our DFT code", "energy_above_hull_meV_per_atom": 0, "magnetic_order": "none"}, "repeats": [{"of": "a calculation of effective masses", "report": ["Carrier masses, on the structure that our DFT code relaxed, by BoltzTraP2 on VASP's bands in r²SCAN+rVV10 without spin–orbit coupling, whose gap is 3.16 eV. They are averaged over the carriers in all of a band edge's valleys at 300 K, with one relaxation time. Below, k is in the reciprocal axes of the conventional cell.", "Electrons, whose edge lies at Γ: 0.34 mₑ in the ab plane and 0.42 along c, with a harmonic mean of 0.36. Their density-of-states mass, with all bands and valleys, is 0.36 mₑ. At the edge's own wavevector, the next band lies 2.28 eV higher. Among the states within 0.1 eV of the edge, that vertical distance falls to about 2.04 eV.", "Holes, whose edge lies at a point near k = (0.59, −0.26, 0.9): 4.67 mₑ in the ab plane and 15.7 along c, with a harmonic mean of 6.10. Their density-of-states mass, with all bands and valleys, is 13.7 mₑ. At the edge's own wavevector, the next band lies 0.22 eV lower. Among the states within 0.1 eV of the edge, that vertical distance falls to zero.", "Each run chooses its own uniform k-mesh, which here has 256 points, so part of any difference from another run may be the mesh's."], "run_times": {"this_calculation": ["BoltzTraP2, band interpolation and Boltzmann transport (10 atoms, 6 bands, 620 irreducible k-points): 20 s on 4 vCPUs (AMD EPYC)."]}}], "notes_on_the_results": {"on_the_method": {"known_error": "We have no test on bands as narrow as its holes', whose masses depend strongly on the functional, and whose real carriers often hop as small polarons, while in our tests the electrons' masses of 12 semiconductors were 8% off HSE06's."}}, "run_times": {"this_property": ["Our DFT code, r²SCAN+rVV10 single point with band energies, 3 runs (10 atoms, 49 k-points): from 28 s (bands at 1 k-point) to 36 s (bands at 48 k-points) on 4 vCPUs (Intel Xeon), summing to 97 s.", "Our DFT code, r²SCAN+rVV10 single point with band energies, 4 runs (10 atoms, 49 k-points): from 12 s (bands at 272 k-points) to 18 s (bands at 301 k-points) on 16 vCPUs (AMD EPYC), summing to 56 s.", "BoltzTraP2, band interpolation and Boltzmann transport (10 atoms, 6 bands, 627 irreducible k-points): 37 s on 4 vCPUs (AMD EPYC).", "Together these used 24 vCPU-minutes."]}}